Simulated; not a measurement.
{"material": "Pm-3m NbIr₃(111) on C2/c Ta₂O₅(100)", "family": "metals on semiconductors and insulators", "design": {"substrate": "Ta2O5", "film": "NbIr3", "fit": 1}, "method": "One abrupt interface between two stoichiometric slabs in vacuum, at 0 K, with the film strained to the substrate. Indices are on the axes of each space group's standard setting. Each crystal was relaxed beforehand in r²SCAN+rVV10 in VASP. The learned potential PET-MAD ranked its faces and endings, and with D3 chose the arrangement, and but for magnetic metals and some other magnets set the film's thinning and inner displacements and each slab's far face, which DFT holds as they are. r²SCAN+rVV10 in our DFT code (PAW, 480 eV, dipole correction) relaxed up to 6 Å on each side of the interface, and the same atoms of each slab alone, for up to three pairs of endings. The values are those of the pair with the highest work of separation less the cost of its two cuts, which is the potential's less what the bare slabs gain in DFT. Band edges are those of the unstrained bulk crystals in HSE06, plus any spin–orbit shift from r²SCAN in VASP, lined up by the atoms' potentials in each slab's middle, and followed to the interface along any field there.", "check_against_measurements": {"summary": "The barriers were compared with published measurements on 249 pairs, whatever face was measured and with a pair's two barriers related by its measured gap, and were 0.45 eV off for electrons and 0.53 for holes (root mean square), with the largest misses on wide gaps. Their differences between two substrates under one metal beat predicting none, though for electrons only narrowly without the gaps of over 5 eV, but those between two metals on one substrate didn't: they were 0.44 eV off against 0.38, though 70% of those measured at 0.2 eV or more had the right sign. The works were compared with those of 62 pairs, mostly from liquid drops on ceramics or glass and then raised by 28% (the median by which the solid metals' calculated surface energies exceed their liquids' measured surface tensions), and were 0.76 J/m² too high on average, most of all on nitrides, SiC and diamond, and their differences were worse than predicting none (1.04 against 0.54 J/m²). The dipole is unchecked. Where two metals' barriers were calculated to differ by 0.65 eV or more, the measured difference was typically a third of that, so a ranking of metals is the calculation's, and may not hold in real contacts. The 25 electron barriers that were calculated at 0.6 eV or less, with 1.5 eV or more for holes, were 0.5 eV too low on average. About a fifth of the library was added after this comparison: most of its magnets, ordered alloys and semimetals, every crystal of over 24 atoms, and those with Pr, Nd or a noble gas. Eleven electron barriers with those metals, seven of them Cr's, were then 0.77 eV off, or 0.43 without Cr on BN, which was 2.2 eV too low. Three more were stopped unfinished.", "properties": {"electron barrier": {"bar": "missed, with an error in a change of substrate of 0.63 eV, against a bar of 0.40 and 1.31 for predicting no change", "least_change_taken_as_resolved": "0.65 eV"}, "hole barrier": {"bar": "missed, with an error in a change of substrate of 0.80 eV, against a bar of 0.40 and 1.71 for predicting no change", "least_change_taken_as_resolved": "0.8 eV"}}, "failed": {"a barrier's change between two metals on one substrate": "an error of 0.44 eV, against a bar of 0.40 and 0.38 for predicting no change", "work of separation": "an error in a change of 1.04 J/m², against a bar of 0.45 and 0.54 for predicting no change"}}, "known_limit": "Against measurements of liquid metals on crystals with a gap, this method's works of separation did worse than predicting no change. They are those of ideal, clean faces, and can be many times the measured ones, above all on diamond, SiC and nitrides. Our DFT code often warns that a k-mesh, which is shifted off Γ, lacks the crystal's symmetry. For 107 bulk crystals with that warning, the HSE06 gaps were within 0.1 eV of VASP's. Its effect on the slabs is untested.", "warnings": ["This is the B form of Ta₂O₅, which is made under pressure, and not the form of usual films.", "Nothing tests how far the two crystals would react in time, or whether this interface could be grown. Other faces, endings or oxygen contents can give very different values."], "substrate": {"formula": "Ta2O5", "space_group": "C2/c", "lattice_lengths_A": [12.798, 4.838, 5.511], "face": "(100)", "cells_in_the_ending": 1, "outer_planes_before_relaxing": "O₂, Ta₂ at 0.8 Å, O₂ at 1.2 Å, O₂ at 2.5 Å", "on_the_relaxed_bare_face": "each element's outermost atom lies at a depth of 0.0 Å for O and 0.8 Å for Ta", "hse06_gap_eV": 4.69, "r2scan_rvv10_gap_without_spin_orbit_coupling_eV": 3.68, "spin_orbit_coupling_included": true, "bare_ionisation_energy_eV": 8.87, "bare_electron_affinity_eV": 4.18}, "film": {"formula": "NbIr3", "space_group": "Pm-3m", "lattice_lengths_A": [3.888, 3.888, 3.888], "face": "(111)", "cells_in_the_ending": 1, "outer_planes_before_relaxing": "NbIr₃, NbIr₃ at 2.2 Å", "on_the_relaxed_bare_face": "each element's outermost atom lies at a depth of 0.0 Å for Nb and 0.0 Å for Ir", "note": "The lattice lengths are the unstrained crystal's, and the bare levels the strained film's.", "bare_work_function_eV": 5.3}, "fit": "2 cells of NbIr₃(111) on 2 of Ta₂O₅(100), with [10-1] along [001], in 53.3 Å² and 132 atoms; the film is strained by +1.6% and +0.2% in the plane and −0.2% along its normal", "values": {"electron_barrier_eV": 1.41, "hole_barrier_eV": 3.27, "work_of_separation_J_per_m2": 1.99, "shortest_distance_across_A": 2.0, "interface_dipole_eV": -0.3}, "standard_errors": {}, "definitions": {"electron_barrier_eV": "The substrate's conduction edge less the Fermi level.", "hole_barrier_eV": "The Fermi level less the substrate's valence edge.", "work_of_separation_J_per_m2": "The energy to part the interface into two relaxed slabs, with the film still strained.", "shortest_distance_across_A": "The shortest distance between an atom of the substrate and one of the film.", "interface_dipole_eV": "How far joining raises the film's levels against the substrate's, from where a common vacuum level puts them."}, "search": ["the learned potential PET-MAD, with D3's dispersion, relaxed 32 placings, and has a work of separation of 1.97 J/m² for this one", "Ta₂O₅ ends, before relaxing and in one cell of its face, in O₂, Ta₂ at 0.8 Å, O₂ at 1.2 Å, O₂ at 2.5 Å", "NbIr₃ ends, before relaxing and in one cell of its face, in NbIr₃, NbIr₃ at 2.2 Å"], "other_endings": [], "bonding": "shortest distance across 2.00 Å (Nb–O, the film's atom first); contacts within 1.17 times their covalent radii and 0.7 Å of both atoms' shortest: Nb–O 3.8 per nm² at 2.00–2.01 Å, Ir–O 3.8 per nm² at 2.10–2.12 Å, Ir–Ta 7.5 per nm² at 2.71–3.39 Å", "structure": {"cell_A": [[0.0, 5.511, 0.0], [-9.676, 0.0, 0.0], [0.0, 0.0, 44.8]], "symbols": "O O Ta Ta O O O O O O Ta Ta O O O O Ta Ta O O O O O O Ta Ta O O O O Ta Ta O O O O O O Ta Ta O O O O Ta Ta O O O O O O Ta Ta O O O O Ta Ta O O O O O O Ta Ta O O O O Ta Ta O O O O O O Ta Ta O O Nb Ir Ir Ir Nb Ir Ir Ir Nb Ir Ir Ir Nb Ir Ir Ir Nb Ir Ir Ir Nb Ir Ir Ir Nb Ir Ir Ir Nb Ir Ir Ir Nb Ir Ir Ir Nb Ir Ir Ir Nb Ir Ir Ir Nb Ir Ir Ir", "substrate_atoms": 84, "positions_from_the_learned_potential_A": [[-4.7, 5.14, 7.08], [-0.15, 2.39, 7.08], [-3.76, 3.65, 7.89], [-1.08, 0.89, 7.89], [-2.57, 2.12, 7.89], [-2.28, 4.88, 7.89], [-0.5, 0.99, 9.68], [-4.35, 3.74, 9.68], [-2.14, 2.86, 11.02], [-2.7, 0.11, 11.02], [-1.19, 1.34, 11.42], [-3.64, 4.09, 11.42], [-0.35, 5.05, 12.23], [-4.49, 2.29, 12.23], [-2.07, 1.22, 13.33], [-2.77, 3.98, 13.33], [-1.23, 4.94, 14.15], [-3.61, 2.19, 14.15], [-0.27, 3.41, 14.54], [-4.56, 0.66, 14.54], [-2.88, 2.55, 15.88], [-1.96, 5.3, 15.88], [-4.56, 4.44, 17.23], [-0.27, 1.68, 17.23], [-3.61, 2.91, 17.61], [-1.23, 0.15, 17.61], [-2.77, 1.12, 18.43], [-2.07, 3.88, 18.43], [-4.48, 2.81, 19.56], [-0.36, 0.05, 19.55], [-3.63, 0.97, 20.27], [-1.21, 3.73, 20.29], [-2.71, 4.97, 20.76], [-2.14, 2.22, 20.76], [-0.46, 4.13, 22.05], [-4.42, 1.38, 22.0], [-2.09, 0.52, 23.55], [-2.75, 3.27, 23.5], [-1.22, 4.34, 23.73], [-3.66, 1.59, 23.67], [-0.32, 2.74, 24.54], [-4.49, 5.5, 24.51], [-9.54, 5.14, 7.08], [-4.99, 2.39, 7.08], [-8.6, 3.65, 7.89], [-5.92, 0.89, 7.89], [-7.41, 2.12, 7.89], [-7.12, 4.88, 7.89], [-5.33, 0.99, 9.68], [-9.18, 3.74, 9.68], [-6.98, 2.86, 11.02], [-7.54, 0.11, 11.02], [-6.03, 1.34, 11.42], [-8.48, 4.09, 11.42], [-5.19, 5.05, 12.23], [-9.33, 2.29, 12.23], [-6.91, 1.22, 13.33], [-7.6, 3.98, 13.33], [-6.07, 4.94, 14.15], [-8.44, 2.19, 14.15], [-5.11, 3.41, 14.54], [-9.4, 0.66, 14.54], [-7.72, 2.55, 15.88], [-6.8, 5.3, 15.88], [-9.4, 4.44, 17.23], [-5.11, 1.68, 17.23], [-8.44, 2.91, 17.61], [-6.07, 0.15, 17.61], [-7.6, 1.12, 18.43], [-6.91, 3.88, 18.43], [-9.34, 2.79, 19.54], [-5.19, 0.03, 19.56], [-8.46, 0.99, 20.31], [-6.02, 3.76, 20.42], [-7.55, 4.98, 20.75], [-6.98, 2.23, 20.76], [-5.45, 4.11, 22.2], [-9.17, 1.37, 22.09], [-7.01, 0.48, 23.75], [-7.53, 3.19, 23.67], [-6.05, 4.39, 24.05], [-8.54, 1.63, 23.83], [-5.01, 2.66, 24.61], [-9.48, 5.45, 24.61], [-8.02, 2.6, 37.72], [-5.62, 4.01, 37.71], [-7.97, 5.35, 37.71], [-5.61, 1.19, 37.71], [-6.41, 5.36, 35.59], [-8.83, 3.98, 35.55], [-6.42, 2.6, 35.55], [-8.83, 1.22, 35.55], [-9.65, 5.36, 33.3], [-7.23, 1.23, 33.3], [-9.65, 2.6, 33.3], [-7.23, 3.98, 33.3], [-8.04, 2.61, 31.1], [-5.62, 3.97, 31.08], [-8.04, 5.36, 31.07], [-5.62, 1.22, 31.07], [-6.43, 5.34, 28.76], [-8.88, 3.97, 28.84], [-6.44, 2.59, 28.85], [-8.87, 1.23, 28.82], [-9.67, 5.38, 26.63], [-7.21, 1.2, 26.66], [-4.74, 5.36, 26.61], [-7.2, 4.0, 26.65], [-3.18, 5.35, 37.72], [-0.78, 1.25, 37.71], [-3.13, 2.6, 37.71], [-0.77, 3.95, 37.71], [-1.57, 2.6, 35.59], [-3.99, 1.22, 35.55], [-1.58, 5.36, 35.55], [-3.99, 3.98, 35.55], [-4.81, 2.6, 33.3], [-2.39, 3.98, 33.3], [-4.81, 5.36, 33.3], [-2.39, 1.22, 33.3], [-3.2, 5.36, 31.11], [-0.78, 1.22, 31.07], [-3.21, 2.6, 31.08], [-0.78, 3.98, 31.08], [-1.6, 2.6, 28.78], [-4.03, 1.22, 28.84], [-1.61, 5.35, 28.87], [-4.04, 3.99, 28.84], [-4.84, 2.62, 26.63], [-2.35, 3.97, 26.67], [-9.63, 2.61, 26.62], [-2.4, 1.28, 26.68]], "relaxed_positions_A": [[-4.7, 5.14, 7.08], [-0.15, 2.39, 7.08], [-3.76, 3.65, 7.89], [-1.08, 0.89, 7.89], [-2.57, 2.12, 7.89], [-2.28, 4.88, 7.89], [-0.5, 0.99, 9.68], [-4.35, 3.74, 9.68], [-2.14, 2.86, 11.02], [-2.7, 0.11, 11.02], [-1.19, 1.34, 11.42], [-3.64, 4.09, 11.42], [-0.35, 5.05, 12.23], [-4.49, 2.29, 12.23], [-2.07, 1.22, 13.33], [-2.77, 3.98, 13.33], [-1.23, 4.94, 14.15], [-3.61, 2.19, 14.15], [-0.27, 3.41, 14.54], [-4.56, 0.66, 14.54], [-2.88, 2.55, 15.88], [-1.96, 5.3, 15.88], [-4.56, 4.44, 17.23], [-0.27, 1.68, 17.23], [-3.61, 2.91, 17.61], [-1.23, 0.15, 17.61], [-2.77, 1.12, 18.43], [-2.07, 3.88, 18.43], [-4.49, 2.82, 19.55], [-0.35, 0.04, 19.54], [-3.62, 1.01, 20.28], [-1.16, 3.78, 20.42], [-2.7, 5.0, 20.75], [-2.16, 2.25, 20.76], [-0.52, 4.12, 22.16], [-4.48, 1.35, 21.98], [-2.15, 0.55, 23.63], [-2.76, 3.26, 23.39], [-1.35, 4.35, 23.96], [-3.71, 1.62, 23.63], [-0.24, 2.76, 24.57], [-4.59, 5.57, 24.51], [-9.54, 5.14, 7.08], [-4.99, 2.39, 7.08], [-8.6, 3.65, 7.89], [-5.92, 0.89, 7.89], [-7.41, 2.12, 7.89], [-7.12, 4.88, 7.89], [-5.33, 0.99, 9.68], [-9.18, 3.74, 9.68], [-6.98, 2.86, 11.02], [-7.54, 0.11, 11.02], [-6.03, 1.34, 11.42], [-8.48, 4.09, 11.42], [-5.19, 5.05, 12.23], [-9.33, 2.29, 12.23], [-6.91, 1.22, 13.33], [-7.6, 3.98, 13.33], [-6.07, 4.94, 14.15], [-8.44, 2.19, 14.15], [-5.11, 3.41, 14.54], [-9.4, 0.66, 14.54], [-7.72, 2.55, 15.88], [-6.8, 5.3, 15.88], [-9.4, 4.44, 17.23], [-5.11, 1.68, 17.23], [-8.44, 2.91, 17.61], [-6.07, 0.15, 17.61], [-7.6, 1.12, 18.43], [-6.91, 3.88, 18.43], [-9.34, 2.81, 19.54], [-5.19, 0.04, 19.54], [-8.45, 1.01, 20.28], [-6.0, 3.78, 20.46], [-7.54, 5.0, 20.75], [-7.0, 2.25, 20.76], [-5.43, 4.1, 22.21], [-9.31, 1.39, 21.98], [-7.06, 0.52, 23.68], [-7.54, 3.2, 23.54], [-6.15, 4.42, 24.1], [-8.6, 1.66, 23.67], [-4.98, 2.76, 24.62], [-9.47, 5.55, 24.58], [-7.85, 2.76, 37.72], [-5.45, 4.18, 37.71], [-7.81, 5.52, 37.71], [-5.45, 1.36, 37.71], [-6.25, 5.52, 35.59], [-8.67, 4.14, 35.54], [-6.26, 2.77, 35.54], [-8.67, 1.39, 35.54], [-9.48, 5.52, 33.29], [-7.06, 1.39, 33.3], [-9.48, 2.77, 33.29], [-7.06, 4.15, 33.29], [-7.88, 2.77, 31.1], [-5.46, 4.14, 31.07], [-7.88, 5.53, 31.07], [-5.45, 1.39, 31.06], [-6.28, 5.51, 28.77], [-8.72, 4.15, 28.84], [-6.26, 2.78, 28.84], [-8.71, 1.38, 28.8], [-9.48, 5.5, 26.59], [-7.07, 1.37, 26.68], [-4.62, 5.54, 26.63], [-7.07, 4.15, 26.64], [-3.02, 5.52, 37.72], [-0.62, 1.42, 37.71], [-2.97, 2.76, 37.71], [-0.61, 4.11, 37.71], [-1.41, 2.77, 35.59], [-3.83, 1.39, 35.54], [-1.42, 5.52, 35.54], [-3.83, 4.15, 35.54], [-4.65, 2.77, 33.29], [-2.23, 4.15, 33.3], [-4.65, 5.52, 33.29], [-2.23, 1.39, 33.29], [-3.04, 5.53, 31.1], [-0.62, 1.39, 31.06], [-3.05, 2.77, 31.07], [-0.62, 4.15, 31.07], [-1.44, 2.77, 28.77], [-3.88, 1.4, 28.81], [-1.42, 5.5, 28.84], [-3.87, 4.14, 28.84], [-4.68, 2.8, 26.62], [-2.21, 4.17, 26.61], [-9.5, 2.75, 26.64], [-2.27, 1.44, 26.67]], "largest_force_eV_per_A": 0.046}, "run_times": ["structure search with the learned potential PET-MAD and D3 (132 atoms): 334 s on 16 vCPUs (AMD EPYC).", "r²SCAN+rVV10 potentials and edges of a bulk crystal in our DFT code (14 atoms): 9 s on 16 vCPUs (Intel Xeon).", "HSE06 band edges of a bulk crystal in our DFT code (14 atoms): 10 s on 16 vCPUs (AMD EPYC).", "r²SCAN+rVV10 relaxation of a slab in our DFT code, 3 runs (48 to 132 atoms): 54 to 859 s each on 16 vCPUs (AMD EPYC, Intel Xeon).", "r²SCAN+rVV10 single point of a slab in our DFT code, 3 runs (48 to 132 atoms): 66 to 397 s each on 16 vCPUs (AMD EPYC, Intel Xeon)."]}